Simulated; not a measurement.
{"series": "Adsorption of the compounds MCp2 on bare β-Si₃N₄(0001)", "what_changes": "the central atom M", "about": "These values are gathered from the members' own records, and the series may have further members that aren't given here. A pair of members is compared in the methods that have both. The methods disagree on it if two put it in opposite orders, each by more than any stated margin, and it's otherwise too close to tell if one is within that margin. Signs are counted likewise. A percentage is null where the mean size is within the margin. Agreement between methods doesn't show that they're right.", "quantities": [{"quantity": "adsorption energy, in eV", "methods_and_checks": ["Plane-wave PAW DFT, with one adsorbate in a periodic slab's cell. A learned potential proposed the poses, r²SCAN+rVV10 relaxed the best, and the other functionals took its lowest structure, which they relaxed again on metals and left as it was elsewhere, so another form may be lower in them. Each value is for the lowest structure found in which the adsorbate stays whole, counted from the clean slab and the free adsorbate, and is negative for binding. A member that reacted in every start, or in effect in its lowest structure, is missing. Reactions weren't searched for and no barrier was calculated, so a member with no remark on a lower product may be only metastable too. Members can also differ in their cell, as each one's coverage shows, and unlike surfaces in their slab's thickness and in how fully they're ended."], "members": [{"member": "CoCp2", "note": "0.7 per nm²; Co bonded to the surface's N at 1.89 Å, with 3 Co–C bonds much stretched; counted from a metastable form of the clean slab; its class is unchecked against measurements; its own record has a doubt", "r²SCAN+rVV10": -4.04, "rev-vdW-DF2": -3.9, "RPBE-D3": -3.64, "HSE06-D3": -4.19, "ωB97M-V": -3.79}, {"member": "RuCp2", "note": "0.7 per nm²; Ru bonded to the surface's Si at 2.36 Å, with 3 Ru–C bonds much stretched; counted from a metastable form of the clean slab; its class is unchecked against measurements; its own record has a doubt", "r²SCAN+rVV10": -3.33, "rev-vdW-DF2": -3.16, "RPBE-D3": -3.06, "HSE06-D3": -3.47, "ωB97M-V": -3.13}], "agreement": {"margin": 0.05, "all methods": {"on_each_member's_sign": {"agree": 2, "disagree": 0}, "on_each_pair's_order": {"agree": 1, "disagree": 0}}, "rev-vdW-DF2 against r²SCAN+rVV10": {"on_each_member's_sign": {"agree": 2, "disagree": 0}, "on_each_pair's_order": {"agree": 1, "disagree": 0}, "mean_difference": 0.155, "mean_absolute_difference_as_percent_of_the_mean_size": 4.2, "mean_absolute_difference_in_changes_between_members_as_percent_of_their_mean_size": 4.2}, "RPBE-D3 against r²SCAN+rVV10": {"on_each_member's_sign": {"agree": 2, "disagree": 0}, "on_each_pair's_order": {"agree": 1, "disagree": 0}, "mean_difference": 0.335, "mean_absolute_difference_as_percent_of_the_mean_size": 9.1, "mean_absolute_difference_in_changes_between_members_as_percent_of_their_mean_size": 18.3}, "HSE06-D3 against r²SCAN+rVV10": {"on_each_member's_sign": {"agree": 2, "disagree": 0}, "on_each_pair's_order": {"agree": 1, "disagree": 0}, "mean_difference": -0.145, "mean_absolute_difference_as_percent_of_the_mean_size": 3.9, "mean_absolute_difference_in_changes_between_members_as_percent_of_their_mean_size": 1.4}, "ωB97M-V against r²SCAN+rVV10": {"on_each_member's_sign": {"agree": 2, "disagree": 0}, "on_each_pair's_order": {"agree": 1, "disagree": 0}, "mean_difference": 0.225, "mean_absolute_difference_as_percent_of_the_mean_size": 6.1, "mean_absolute_difference_in_changes_between_members_as_percent_of_their_mean_size": 7.0}}}]}